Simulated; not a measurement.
{"series": "Pairs of an interstitial H with a defect on a site of Ga in zinc-blende GaP, at the charge 0", "what_changes": "the partner", "about": "These values are gathered from the members' own records, and the series may have further members that aren't given here. A pair of members is compared in the methods that have both. The methods disagree on it if two put it in opposite orders, each by more than any stated margin, and it's otherwise too close to tell if one is within that margin. Signs are counted likewise. A percentage is null where the mean size is within the margin. Agreement between methods doesn't show that they're right.", "quantities": [{"quantity": "the relaxation volume, in Å³", "methods_and_checks": ["Plane-wave PAW DFT, from supercells' stresses, with each method on its own lattice. Against measurements, and as a share of their mean size, HSE06 missed the volumes of 12 dopants in Si, Ge, GaAs and diamond by 20% on average, the pressure shifts of 16 levels in Si, Ge, GaAs and InP by 19%, and the traceless dipoles of 6 defects in Si and diamond by 26%, with every clear sign right. Most of those levels' shifts are largely the band's own. No other host was checked, and so no oxide or nitride."], "members": [{"member": "Cd on a site of Ga", "HSE06": 17.8, "DD-r²SCAN": 17.6, "r²SCAN": 17.7}, {"member": "Mg on a site of Ga", "HSE06": 15.3, "DD-r²SCAN": 15.3, "r²SCAN": 15.5}, {"member": "Si on a site of Ga", "HSE06": -2.3, "DD-r²SCAN": -1.6, "r²SCAN": -1.5}, {"member": "Zn on a site of Ga", "HSE06": 9.5, "DD-r²SCAN": 8.9, "r²SCAN": 8.8}, {"member": "a vacancy of Ga", "HSE06": -2.5, "DD-r²SCAN": -2.6, "r²SCAN": -3.3}], "agreement": {"margin": 0.7, "all methods": {"on_each_member's_sign": {"agree": 5, "disagree": 0}, "on_each_pair's_order": {"agree": 9, "disagree": 0, "too_close_to_tell": 1}}, "DD-r²SCAN against HSE06": {"on_each_member's_sign": {"agree": 5, "disagree": 0}, "on_each_pair's_order": {"agree": 9, "disagree": 0, "too_close_to_tell": 1}, "mean_difference": -0.04, "mean_absolute_difference_as_percent_of_the_mean_size": 3.4, "mean_absolute_difference_in_changes_between_members_as_percent_of_their_mean_size": 4.8}, "r²SCAN against HSE06": {"on_each_member's_sign": {"agree": 5, "disagree": 0}, "on_each_pair's_order": {"agree": 9, "disagree": 0, "too_close_to_tell": 1}, "mean_difference": -0.12, "mean_absolute_difference_as_percent_of_the_mean_size": 5.5, "mean_absolute_difference_in_changes_between_members_as_percent_of_their_mean_size": 7.0}}}]}